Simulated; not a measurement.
{"formula": "Ba2AgSi", "space_group": "R3m", "property": "Bader charges", "method": {"name": "r²SCAN+rVV10, with Bader's analysis of the density", "program": "our DFT code", "known_error": "In our tests on over 100 crystals, our DFT code's and VASP's mean charges of an element differed by 0.01 e in the median, and by about 0.3 e at most, in perchlorates, where our DFT code's match a calculation with all the electrons."}, "notes": ["A Bader charge is not an oxidation state: in a salt it's usually smaller, and in an alloy it also counts how the atoms share the space.", "Our own script averages the atoms' charges, and gives any maximum of the density on a bond between two like atoms of a non-metal or metalloid to those atoms.", "Electrons between the atoms, as in an electride, count as an atom's unless the density has a maximum there."], "caution": "The crystal's structure or ground state is in some doubt; see the notes after the results.", "values": {"mean_charges_e": {"Ba": 0.96, "Ag": -0.64, "Si": -1.1}, "mean_basin_volumes_Å3": {"Ba": 44.7, "Ag": 26.9, "Si": 32.3}, "electrons_outside_the_atoms_per_formula_unit": 0.19}, "structure": {"cell": {"a": 4.628, "c": 25.312}, "sites": [["Ba", "3a", 0, 0, 0], ["Ba", "3a", 0, 0, 0.164], ["Ag", "3a", 0, 0, 0.4154], ["Si", "3a", 0, 0, 0.7495]], "relaxed_in": "r²SCAN+rVV10", "starting_structure": "a guess, made by putting other elements into a known structure and scaling its cell"}, "ground_state": {"method": "r²SCAN+rVV10", "program": "our DFT code", "energy_above_hull_meV_per_atom": 76, "magnetic_order": "ferromagnetic", "kind_of_order_is_decided_in_this_method": false}, "notes_on_the_results": {"notes": ["The density has maxima away from the nuclei, whose 0.19 electrons per formula unit belong to no atom.", "The basins leave out 5% of the cell, where the density is under 0.001 electrons per bohr³ or belongs to no atom.", "The remaining notes are on the crystal's structure and ground state.", "The magnetic order is undecided, since a rougher run with opposed spins, which are slight within the atomic spheres, ended near or below parallel spins and wasn't followed up. DFT often gives a metal weak moments that the real one lacks, so this one's may not be real."]}, "run_times": {"this_property": ["Our DFT code, r²SCAN+rVV10 single point with Bader charges, 2 runs (4 atoms, 1,728 k-points, spin-polarised): 45 to 90 s each on 16 vCPUs (AMD EPYC)."]}}